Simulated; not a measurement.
{"series": "Diffusion of Ni along grain boundaries of Mo (bcc)", "what_changes": "the boundary", "about": "These values are gathered from the members' own records, and the series may have further members that aren't given here. A pair of members is compared in the methods that have both. The methods disagree on it if two put it in opposite orders, each by more than any stated margin, and it's otherwise too close to tell if one is within that margin. Signs are counted likewise. A percentage is null where the mean size is within the margin. Agreement between methods doesn't show that they're right.", "quantities": [{"quantity": "activation energy in the easiest direction, in eV", "methods_and_checks": ["r²SCAN forms and saddles in the DFT code, from a learned potential's search, with the other methods as single points on those structures, scaled to their own lattices. They're at 0 K, with one defect in a small periodic cell. Each activation energy counts from the lowest state in its own cell, so a boundary that binds the mover can have a higher one than the crystal and still carry more. H, B, C, N and O were made to travel only as interstitials. This sort missed its lab check, of activation energies in metals. Differences between guests in one metal were off by 0.41 eV, or 148% of their measured size. Differences between metals' self-diffusion were off by 0.50 eV, or 54% of their measured size. Most guests' measurements are of the triple product, which includes segregation, and were compared with the route's top over the guest in the perfect crystal. The median of three of our higher-energy boundaries stood for a polycrystal. Each was taken in its easiest direction, though a real polycrystal needs the harder ones too."], "members": [{"member": "Σ3 (112)[1-10] symmetric tilt boundary", "r²SCAN": 3.84, "PBEsol": 3.84, "RPBE": 3.57}, {"member": "Σ3 (110) twist boundary", "r²SCAN": 3.48, "PBEsol": 3.4, "RPBE": 3.13}, {"member": "Σ5 (310)[001] symmetric tilt boundary", "note": "For Ni as an interstitial, or on a site beside an interstitial Mo atom, at the boundary: at its highest point in either direction the two sides have sheared by 0.5 Å, which one defect couldn't do to a wide boundary, so that barrier may depend on the cell's width.", "r²SCAN": 1.79, "PBEsol": 1.65, "RPBE": 1.67}, {"member": "Σ13 (431)[-111] symmetric tilt boundary", "r²SCAN": 1.64, "PBEsol": 1.66, "RPBE": 1.58}, {"member": "Σ13 (510)[001] symmetric tilt boundary", "r²SCAN": 2.39, "PBEsol": 2.42, "RPBE": 2.23}, {"member": "Σ7 (321)[-111] symmetric tilt boundary", "r²SCAN": 1.05, "PBEsol": 1.08, "RPBE": 1.0}, {"member": "Σ3 (111)[1-10] symmetric tilt boundary", "r²SCAN": 2.09, "PBEsol": 2.12, "RPBE": 1.88}, {"member": "Σ11 (113)[1-10] symmetric tilt boundary", "r²SCAN": 1.43, "PBEsol": 1.4, "RPBE": 1.33}, {"member": "Σ17 (530)[001] symmetric tilt boundary", "r²SCAN": 2.05, "PBEsol": 1.99, "RPBE": 1.89}, {"member": "Σ9 (114)[1-10] symmetric tilt boundary", "r²SCAN": 1.73, "PBEsol": 1.73, "RPBE": 1.61}, {"member": "Σ19 (116)[1-10] symmetric tilt boundary", "note": "For Ni in place of Mo, with one Mo vacancy, at the boundary: in this narrow cell it can travel through its periodic image, by a closed row of displaced atoms or by leaving a part of itself behind, which is no lone defect's route. Such forms, and the hops whose proposed paths do so, were set aside. ", "r²SCAN": 1.08, "PBEsol": 1.11, "RPBE": 1.0}, {"member": "Σ5 (210)[001] symmetric tilt boundary", "r²SCAN": 1.84, "PBEsol": 1.99, "RPBE": 1.85}, {"member": "Σ5 (001) twist boundary", "r²SCAN": 2.48, "PBEsol": 2.51, "RPBE": 2.34}], "agreement": {"margin": 0.05, "all methods": {"on_each_member's_sign": {"agree": 13, "disagree": 0}, "on_each_pair's_order": {"agree": 70, "disagree": 1, "too_close_to_tell": 7}}, "PBEsol against r²SCAN": {"on_each_member's_sign": {"agree": 13, "disagree": 0}, "on_each_pair's_order": {"agree": 72, "disagree": 1, "too_close_to_tell": 5}, "mean_difference": 0.000769, "mean_absolute_difference_as_percent_of_the_mean_size": 2.3, "mean_absolute_difference_in_changes_between_members_as_percent_of_their_mean_size": 8.1}, "RPBE against r²SCAN": {"on_each_member's_sign": {"agree": 13, "disagree": 0}, "on_each_pair's_order": {"agree": 72, "disagree": 0, "too_close_to_tell": 6}, "mean_difference": -0.139, "mean_absolute_difference_as_percent_of_the_mean_size": 6.8, "mean_absolute_difference_in_changes_between_members_as_percent_of_their_mean_size": 11.7}}}, {"quantity": "segregation energy of the lowest state, in eV (negative where it's bound)", "methods_and_checks": ["r²SCAN forms and saddles in the DFT code, from a learned potential's search, with the other methods as single points on those structures, scaled to their own lattices. They're at 0 K, with one defect in a small periodic cell. Each activation energy counts from the lowest state in its own cell, so a boundary that binds the mover can have a higher one than the crystal and still carry more. H, B, C, N and O were made to travel only as interstitials. This sort missed its lab check, of activation energies in metals. Differences between guests in one metal were off by 0.41 eV, or 148% of their measured size. Differences between metals' self-diffusion were off by 0.50 eV, or 54% of their measured size. Most guests' measurements are of the triple product, which includes segregation, and were compared with the route's top over the guest in the perfect crystal. The median of three of our higher-energy boundaries stood for a polycrystal. Each was taken in its easiest direction, though a real polycrystal needs the harder ones too."], "members": [{"member": "Σ3 (112)[1-10] symmetric tilt boundary", "r²SCAN": -0.43, "PBEsol": -0.41, "RPBE": -0.39}, {"member": "Σ3 (110) twist boundary", "r²SCAN": -0.4, "PBEsol": -0.38, "RPBE": -0.36}, {"member": "Σ5 (310)[001] symmetric tilt boundary", "note": "For Ni as an interstitial, or on a site beside an interstitial Mo atom, at the boundary: at its highest point in either direction the two sides have sheared by 0.5 Å, which one defect couldn't do to a wide boundary, so that barrier may depend on the cell's width.", "r²SCAN": -0.75, "PBEsol": -0.72, "RPBE": -0.67}, {"member": "Σ13 (431)[-111] symmetric tilt boundary", "r²SCAN": -1.05, "PBEsol": -1.0, "RPBE": -0.9}, {"member": "Σ13 (510)[001] symmetric tilt boundary", "r²SCAN": -1.62, "PBEsol": -1.54, "RPBE": -1.37}, {"member": "Σ7 (321)[-111] symmetric tilt boundary", "r²SCAN": -1.34, "PBEsol": -1.29, "RPBE": -1.16}, {"member": "Σ3 (111)[1-10] symmetric tilt boundary", "r²SCAN": -1.59, "PBEsol": -1.49, "RPBE": -1.35}, {"member": "Σ11 (113)[1-10] symmetric tilt boundary", "r²SCAN": -1.53, "PBEsol": -1.39, "RPBE": -1.29}, {"member": "Σ17 (530)[001] symmetric tilt boundary", "r²SCAN": -1.28, "PBEsol": -1.17, "RPBE": -1.11}, {"member": "Σ9 (114)[1-10] symmetric tilt boundary", "r²SCAN": -1.5, "PBEsol": -1.44, "RPBE": -1.27}, {"member": "Σ19 (116)[1-10] symmetric tilt boundary", "note": "For Ni in place of Mo, with one Mo vacancy, at the boundary: in this narrow cell it can travel through its periodic image, by a closed row of displaced atoms or by leaving a part of itself behind, which is no lone defect's route. Such forms, and the hops whose proposed paths do so, were set aside. ", "r²SCAN": -1.76, "PBEsol": -1.71, "RPBE": -1.51}, {"member": "Σ5 (210)[001] symmetric tilt boundary", "r²SCAN": -1.54, "PBEsol": -1.49, "RPBE": -1.37}, {"member": "Σ5 (001) twist boundary", "r²SCAN": -1.27, "PBEsol": -1.2, "RPBE": -1.1}], "agreement": {"margin": 0.05, "all methods": {"on_each_member's_sign": {"agree": 13, "disagree": 0}, "on_each_pair's_order": {"agree": 68, "disagree": 0, "too_close_to_tell": 10}}, "PBEsol against r²SCAN": {"on_each_member's_sign": {"agree": 13, "disagree": 0}, "on_each_pair's_order": {"agree": 69, "disagree": 0, "too_close_to_tell": 9}, "mean_difference": 0.0638, "mean_absolute_difference_as_percent_of_the_mean_size": 5.2, "mean_absolute_difference_in_changes_between_members_as_percent_of_their_mean_size": 8.1}, "RPBE against r²SCAN": {"on_each_member's_sign": {"agree": 13, "disagree": 0}, "on_each_pair's_order": {"agree": 69, "disagree": 0, "too_close_to_tell": 9}, "mean_difference": 0.17, "mean_absolute_difference_as_percent_of_the_mean_size": 13.8, "mean_absolute_difference_in_changes_between_members_as_percent_of_their_mean_size": 17.0}}}, {"quantity": "activation energy in the easiest direction less the perfect crystal's, in eV", "methods_and_checks": ["r²SCAN forms and saddles in the DFT code, from a learned potential's search, with the other methods as single points on those structures, scaled to their own lattices. They're at 0 K, with one defect in a small periodic cell. Each activation energy counts from the lowest state in its own cell, so a boundary that binds the mover can have a higher one than the crystal and still carry more. H, B, C, N and O were made to travel only as interstitials. This sort missed its lab check, of activation energies in metals. Differences between guests in one metal were off by 0.41 eV, or 148% of their measured size. Differences between metals' self-diffusion were off by 0.50 eV, or 54% of their measured size. Most guests' measurements are of the triple product, which includes segregation, and were compared with the route's top over the guest in the perfect crystal. The median of three of our higher-energy boundaries stood for a polycrystal. Each was taken in its easiest direction, though a real polycrystal needs the harder ones too."], "members": [{"member": "Σ3 (112)[1-10] symmetric tilt boundary", "r²SCAN": -0.2, "PBEsol": -0.03, "RPBE": -0.05}, {"member": "Σ3 (110) twist boundary", "r²SCAN": -0.57, "PBEsol": -0.47, "RPBE": -0.5}, {"member": "Σ5 (310)[001] symmetric tilt boundary", "note": "For Ni as an interstitial, or on a site beside an interstitial Mo atom, at the boundary: at its highest point in either direction the two sides have sheared by 0.5 Å, which one defect couldn't do to a wide boundary, so that barrier may depend on the cell's width.", "r²SCAN": -2.25, "PBEsol": -2.21, "RPBE": -1.96}, {"member": "Σ13 (431)[-111] symmetric tilt boundary", "r²SCAN": -2.4, "PBEsol": -2.2, "RPBE": -2.04}, {"member": "Σ13 (510)[001] symmetric tilt boundary", "r²SCAN": -1.65, "PBEsol": -1.44, "RPBE": -1.4}, {"member": "Σ7 (321)[-111] symmetric tilt boundary", "r²SCAN": -2.99, "PBEsol": -2.78, "RPBE": -2.63}, {"member": "Σ3 (111)[1-10] symmetric tilt boundary", "r²SCAN": -1.96, "PBEsol": -1.74, "RPBE": -1.74}, {"member": "Σ11 (113)[1-10] symmetric tilt boundary", "r²SCAN": -2.62, "PBEsol": -2.47, "RPBE": -2.3}, {"member": "Σ17 (530)[001] symmetric tilt boundary", "r²SCAN": -1.99, "PBEsol": -1.88, "RPBE": -1.73}, {"member": "Σ9 (114)[1-10] symmetric tilt boundary", "r²SCAN": -2.31, "PBEsol": -2.13, "RPBE": -2.02}, {"member": "Σ19 (116)[1-10] symmetric tilt boundary", "note": "For Ni in place of Mo, with one Mo vacancy, at the boundary: in this narrow cell it can travel through its periodic image, by a closed row of displaced atoms or by leaving a part of itself behind, which is no lone defect's route. Such forms, and the hops whose proposed paths do so, were set aside. ", "r²SCAN": -2.97, "PBEsol": -2.75, "RPBE": -2.63}, {"member": "Σ5 (210)[001] symmetric tilt boundary", "r²SCAN": -2.2, "PBEsol": -1.87, "RPBE": -1.78}, {"member": "Σ5 (001) twist boundary", "r²SCAN": -1.56, "PBEsol": -1.35, "RPBE": -1.29}], "agreement": {"margin": 0.05, "all methods": {"on_each_member's_sign": {"agree": 12, "disagree": 0, "too_close_to_tell": 1}, "on_each_pair's_order": {"agree": 70, "disagree": 1, "too_close_to_tell": 7}}, "PBEsol against r²SCAN": {"on_each_member's_sign": {"agree": 12, "disagree": 0, "too_close_to_tell": 1}, "on_each_pair's_order": {"agree": 72, "disagree": 1, "too_close_to_tell": 5}, "mean_difference": 0.181, "mean_absolute_difference_as_percent_of_the_mean_size": 9.2, "mean_absolute_difference_in_changes_between_members_as_percent_of_their_mean_size": 8.5}, "RPBE against r²SCAN": {"on_each_member's_sign": {"agree": 12, "disagree": 0, "too_close_to_tell": 1}, "on_each_pair's_order": {"agree": 72, "disagree": 0, "too_close_to_tell": 6}, "mean_difference": 0.277, "mean_absolute_difference_as_percent_of_the_mean_size": 14.0, "mean_absolute_difference_in_changes_between_members_as_percent_of_their_mean_size": 11.4}}}, {"quantity": "activation energy of that mover's dilute flux in the easiest direction less the perfect crystal's, in eV (with the segregation energy counted)", "methods_and_checks": ["r²SCAN forms and saddles in the DFT code, from a learned potential's search, with the other methods as single points on those structures, scaled to their own lattices. They're at 0 K, with one defect in a small periodic cell. Each activation energy counts from the lowest state in its own cell, so a boundary that binds the mover can have a higher one than the crystal and still carry more. H, B, C, N and O were made to travel only as interstitials. This sort missed its lab check, of activation energies in metals. Differences between guests in one metal were off by 0.41 eV, or 148% of their measured size. Differences between metals' self-diffusion were off by 0.50 eV, or 54% of their measured size. Most guests' measurements are of the triple product, which includes segregation, and were compared with the route's top over the guest in the perfect crystal. The median of three of our higher-energy boundaries stood for a polycrystal. Each was taken in its easiest direction, though a real polycrystal needs the harder ones too."], "members": [{"member": "Σ3 (112)[1-10] symmetric tilt boundary", "r²SCAN": -0.64, "PBEsol": -0.44, "RPBE": -0.44}, {"member": "Σ3 (110) twist boundary", "r²SCAN": -0.97, "PBEsol": -0.84, "RPBE": -0.86}, {"member": "Σ5 (310)[001] symmetric tilt boundary", "note": "For Ni as an interstitial, or on a site beside an interstitial Mo atom, at the boundary: at its highest point in either direction the two sides have sheared by 0.5 Å, which one defect couldn't do to a wide boundary, so that barrier may depend on the cell's width.", "r²SCAN": -3.01, "PBEsol": -2.93, "RPBE": -2.62}, {"member": "Σ13 (431)[-111] symmetric tilt boundary", "r²SCAN": -3.46, "PBEsol": -3.21, "RPBE": -2.94}, {"member": "Σ13 (510)[001] symmetric tilt boundary", "r²SCAN": -3.27, "PBEsol": -2.98, "RPBE": -2.77}, {"member": "Σ7 (321)[-111] symmetric tilt boundary", "r²SCAN": -4.33, "PBEsol": -4.08, "RPBE": -3.79}, {"member": "Σ3 (111)[1-10] symmetric tilt boundary", "r²SCAN": -3.54, "PBEsol": -3.23, "RPBE": -3.09}, {"member": "Σ11 (113)[1-10] symmetric tilt boundary", "r²SCAN": -4.15, "PBEsol": -3.86, "RPBE": -3.59}, {"member": "Σ17 (530)[001] symmetric tilt boundary", "r²SCAN": -3.27, "PBEsol": -3.04, "RPBE": -2.84}, {"member": "Σ9 (114)[1-10] symmetric tilt boundary", "r²SCAN": -3.81, "PBEsol": -3.58, "RPBE": -3.29}, {"member": "Σ19 (116)[1-10] symmetric tilt boundary", "note": "For Ni in place of Mo, with one Mo vacancy, at the boundary: in this narrow cell it can travel through its periodic image, by a closed row of displaced atoms or by leaving a part of itself behind, which is no lone defect's route. Such forms, and the hops whose proposed paths do so, were set aside. ", "r²SCAN": -4.72, "PBEsol": -4.47, "RPBE": -4.14}, {"member": "Σ5 (210)[001] symmetric tilt boundary", "r²SCAN": -3.74, "PBEsol": -3.36, "RPBE": -3.15}, {"member": "Σ5 (001) twist boundary", "r²SCAN": -2.84, "PBEsol": -2.55, "RPBE": -2.39}], "agreement": {"margin": 0.05, "all methods": {"on_each_member's_sign": {"agree": 13, "disagree": 0}, "on_each_pair's_order": {"agree": 75, "disagree": 0, "too_close_to_tell": 3}}, "PBEsol against r²SCAN": {"on_each_member's_sign": {"agree": 13, "disagree": 0}, "on_each_pair's_order": {"agree": 75, "disagree": 0, "too_close_to_tell": 3}, "mean_difference": 0.245, "mean_absolute_difference_as_percent_of_the_mean_size": 7.6, "mean_absolute_difference_in_changes_between_members_as_percent_of_their_mean_size": 6.7}, "RPBE against r²SCAN": {"on_each_member's_sign": {"agree": 13, "disagree": 0}, "on_each_pair's_order": {"agree": 77, "disagree": 0, "too_close_to_tell": 1}, "mean_difference": 0.449, "mean_absolute_difference_as_percent_of_the_mean_size": 14.0, "mean_absolute_difference_in_changes_between_members_as_percent_of_their_mean_size": 12.0}}}]}